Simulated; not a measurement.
{"material": "P4/nmm LaCuOS(101) on R-3m CaGa₂As₂(10-14)", "family": "junctions of semiconductors and insulators", "design": {"substrate": "CaGa2As2", "film": "LaCuOS", "fit": 1}, "method": "One abrupt interface between two stoichiometric slabs in vacuum, at 0 K, with the film strained to the substrate. Indices are on the axes of each space group's standard setting. Each crystal was relaxed beforehand in r²SCAN+rVV10 in VASP. The learned potential PET-MAD ranked its faces and endings, and with D3 chose the arrangement, and but for magnetic metals and some other magnets set the film's thinning and inner displacements and each slab's far face, which DFT holds as they are. r²SCAN+rVV10 in our DFT code (PAW, 480 eV, dipole correction) relaxed up to 6 Å on each side of the interface, and the same atoms of each slab alone, for up to three pairs of endings. The values are those of the pair with the highest work of separation less the cost of its two cuts, which is the potential's less what the bare slabs gain in DFT. Band edges are those of the unstrained bulk crystals in HSE06, plus any spin–orbit shift from r²SCAN in VASP, lined up by the atoms' potentials in each slab's middle, and followed to the interface along any field there.", "check_against_measurements": {"summary": "The valence offsets were compared with published measurements on 103 pairs, whatever face was measured, and the conduction offsets on 40, many of them derived from measured gaps. They were 0.91 and 0.93 eV off (root mean square). Half of the valence offsets were within 0.38 eV, but 19 missed by over 1 eV, and the worst by 3.9 eV. Sorted afterwards, those with a face that is said to be made neutral by a partly filled plane, or with a warning of a field, did no better than predicting no change, and those with a gap of over 6 eV were about 1.2 eV off. The work and the dipole are unchecked. About a fifth of the library was added after this comparison: most of its magnets, ordered alloys and semimetals, every crystal of over 24 atoms, and those with Pr, Nd or a noble gas.", "properties": {"valence offset": {"bar": "missed, with a mean error in a change of 0.92 eV, against a bar of 0.35 and 1.76 for predicting no change", "least_change_taken_as_resolved": "0.95 eV"}, "conduction offset": {"bar": "missed, with a mean error in a change of 0.70 eV, against a bar of 0.35 and 1.42 for predicting no change", "least_change_taken_as_resolved": "0.95 eV"}}}, "known_limit": "Our DFT code often warns that a k-mesh, which is shifted off Γ, lacks the crystal's symmetry. For 107 bulk crystals with that warning, the HSE06 gaps were within 0.1 eV of VASP's. Its effect on the slabs is untested.", "warnings": ["Nothing tests how far the two crystals would react in time, or whether this interface could be grown. Other faces, endings or oxygen contents can give very different values."], "substrate": {"formula": "CaGa2As2", "space_group": "R-3m", "lattice_lengths_A": [3.976, 3.976, 24.89], "face": "(10-14)", "cells_in_the_ending": 1, "outer_planes_before_relaxing": "Ga, CaAs₂ at 0.6 Å, Ga at 1.2 Å", "on_the_relaxed_bare_face": "each element's outermost atom lies at a depth of 0.0 Å for As, 0.1 Å for Ga and 0.2 Å for Ca", "hse06_gap_eV": 0.4, "r2scan_rvv10_gap_without_spin_orbit_coupling_eV": 0.18, "spin_orbit_coupling_included": true, "bare_ionisation_energy_eV": 3.23, "bare_electron_affinity_eV": 2.83}, "film": {"formula": "LaCuOS", "space_group": "P4/nmm", "lattice_lengths_A": [3.965, 3.965, 8.464], "face": "(101)", "cells_in_the_ending": 1, "outer_planes_before_relaxing": "S, CuO at 0.6 Å, La at 1.1 Å, La at 1.8 Å", "on_the_relaxed_bare_face": "each element's outermost atom lies at a depth of 0.0 Å for S, 0.3 Å for O, 0.8 Å for La and 0.8 Å for Cu", "note": "The lattice lengths are the unstrained crystal's, and the bare levels the strained film's.", "hse06_gap_eV": 2.86, "r2scan_rvv10_gap_without_spin_orbit_coupling_eV": 1.91, "spin_orbit_coupling_included": true, "bare_ionisation_energy_eV": 5.2, "bare_electron_affinity_eV": 2.34}, "fit": "1 cell of LaCuOS(101) on 1 of CaGa₂As₂(10-14), with [010] along [1-210], in 37.7 Å² and 88 atoms; the film is strained by +1.5% and +0.3% in the plane and −0.4% along its normal", "values": {"valence_offset_eV": -2.05, "conduction_offset_eV": 0.4, "work_of_separation_J_per_m2": 1.25, "shortest_distance_across_A": 1.95, "interface_dipole_eV": -0.08, "alignment": "straddling (type I), with the lower conduction edge in CaGa₂As₂ and the higher valence edge in CaGa₂As₂"}, "standard_errors": {}, "definitions": {"valence_offset_eV": "The film's valence edge less the substrate's.", "conduction_offset_eV": "The film's conduction edge less the substrate's.", "work_of_separation_J_per_m2": "The energy to part the interface into two relaxed slabs, with the film still strained.", "shortest_distance_across_A": "The shortest distance between an atom of the substrate and one of the film.", "interface_dipole_eV": "How far joining raises the film's levels against the substrate's, from where a common vacuum level puts them."}, "search": ["the learned potential PET-MAD, with D3's dispersion, relaxed 32 placings of 2 pairs of endings, and has a work of separation of 1.31 J/m² for this one", "CaGa₂As₂ ends, before relaxing and in one cell of its face, in Ga, CaAs₂ at 0.6 Å, Ga at 1.2 Å", "LaCuOS ends, before relaxing and in one cell of its face, in S, CuO at 0.6 Å, La at 1.1 Å, La at 1.8 Å"], "other_endings": ["in the same DFT with LaCuOS ending in La, CuO at 0.5 Å, S at 1.1 Å, S at 1.8 Å, which ranks 0.05 J/m² behind: valence offset −2.42 eV, conduction offset +0.03 eV, dipole −2.25 eV and work of separation 1.23 J/m², with a bare ionisation energy of 3.40 eV for LaCuOS and O–Ca nearest across (its joined cell's furthest atom, of Ca, moved 1.66 Å; less sure, for a rearranged joined cell)"], "bonding": "shortest distance across 1.95 Å (O–Ga, the film's atom first); contacts within 1.17 times their covalent radii and 0.7 Å of both atoms' shortest: O–Ga 2.7 per nm² at 1.95 Å, Cu–As 2.7 per nm² at 2.38 Å, S–Ca 2.7 per nm² at 2.65 Å, La–As 2.7 per nm² at 3.14 Å", "structure": {"cell_A": [[3.976, 0.0, 0.0], [0.0, 9.482, 0.0], [0.0, 0.0, 57.6]], "symbols": "Ga As Ca As Ga Ga As Ca As Ga Ga As Ca As Ga Ga As Ca As Ga Ga As Ca As Ga Ga As Ca As Ga Ga As Ca As Ga Ga As Ca As Ga S Cu O La La Cu O S S Cu O La La Cu O S S Cu O La La Cu O S S Cu O La La Cu O S S Cu O La La Cu O S S Cu O La La Cu O S", "substrate_atoms": 40, "positions_from_the_learned_potential_A": [[1.99, 3.6, 6.94], [3.98, 5.05, 6.93], [1.98, 7.29, 7.08], [3.97, 9.4, 7.04], [1.99, 1.24, 7.61], [0.0, 5.27, 9.5], [1.99, 6.71, 10.0], [3.98, 8.96, 10.04], [1.99, 1.69, 10.15], [0.0, 3.14, 10.66], [1.99, 6.95, 12.49], [0.0, 8.4, 13.0], [1.99, 1.15, 13.08], [3.98, 3.38, 13.15], [1.99, 4.83, 13.66], [3.98, 8.61, 15.5], [1.99, 0.58, 16.01], [-0.0, 2.81, 16.09], [1.99, 5.05, 16.16], [0.0, 6.49, 16.68], [1.99, 0.8, 18.51], [0.0, 2.25, 19.03], [1.99, 4.48, 19.1], [3.98, 6.71, 19.18], [1.99, 8.16, 19.69], [3.98, 2.47, 21.53], [1.99, 3.91, 22.04], [-0.0, 6.15, 22.11], [1.99, 8.38, 22.19], [0.0, 0.35, 22.7], [1.98, 4.15, 24.53], [3.97, 5.58, 25.1], [1.98, 7.76, 25.23], [3.97, 0.55, 25.15], [1.98, 2.0, 25.65], [3.97, 5.88, 27.66], [1.98, 7.21, 28.35], [3.96, 9.45, 28.05], [1.98, 2.21, 28.09], [3.97, 3.64, 28.57], [1.97, 6.93, 50.67], [3.96, 7.69, 49.92], [1.97, 3.42, 50.31], [3.95, 4.52, 49.85], [1.97, 1.46, 49.03], [1.97, 7.21, 48.32], [3.96, 2.55, 48.55], [3.96, 8.63, 47.81], [1.98, 5.16, 47.24], [3.96, 6.48, 46.71], [1.97, 1.78, 46.74], [3.96, 2.9, 46.16], [1.97, 9.24, 45.47], [1.97, 5.65, 44.92], [3.96, 0.9, 44.93], [3.96, 6.88, 44.36], [1.97, 3.56, 43.71], [3.96, 4.8, 43.15], [1.97, 0.05, 43.14], [3.96, 1.19, 42.59], [1.97, 7.54, 41.9], [1.97, 3.94, 41.34], [3.96, 8.68, 41.35], [3.96, 5.17, 40.78], [1.97, 1.85, 40.13], [3.96, 3.09, 39.57], [1.97, 7.83, 39.56], [3.96, 8.97, 39.02], [1.97, 5.83, 38.32], [1.97, 2.23, 37.77], [3.96, 6.97, 37.78], [3.96, 3.47, 37.21], [1.97, 0.15, 36.56], [3.96, 1.39, 36.0], [1.97, 6.12, 35.99], [3.96, 7.26, 35.44], [1.97, 4.16, 34.72], [1.97, 0.58, 34.27], [3.96, 5.29, 34.11], [3.96, 1.89, 33.7], [1.98, 7.86, 33.03], [3.97, 9.16, 32.86], [1.98, 4.46, 32.29], [3.97, 5.61, 31.81], [1.97, 2.34, 31.22], [1.98, 8.32, 30.53], [3.97, 3.55, 30.5], [3.97, 0.14, 30.63]], "relaxed_positions_A": [[1.99, 3.6, 6.94], [3.98, 5.05, 6.93], [1.98, 7.29, 7.08], [3.97, 9.4, 7.04], [1.99, 1.24, 7.61], [0.0, 5.27, 9.5], [1.99, 6.71, 10.0], [3.98, 8.96, 10.04], [1.99, 1.69, 10.15], [0.0, 3.14, 10.66], [1.99, 6.95, 12.49], [0.0, 8.4, 13.0], [1.99, 1.15, 13.08], [3.98, 3.38, 13.15], [1.99, 4.83, 13.66], [3.98, 8.61, 15.5], [1.99, 0.58, 16.01], [0.0, 2.81, 16.09], [1.99, 5.05, 16.16], [0.0, 6.49, 16.68], [1.99, 0.8, 18.51], [0.0, 2.25, 19.03], [1.99, 4.48, 19.1], [3.98, 6.71, 19.18], [1.99, 8.16, 19.69], [3.98, 2.47, 21.53], [1.99, 3.91, 22.04], [0.0, 6.15, 22.11], [1.99, 8.38, 22.19], [0.0, 0.35, 22.7], [1.99, 4.14, 24.54], [3.97, 5.57, 25.11], [1.99, 7.76, 25.19], [3.97, 0.54, 25.17], [1.98, 2.0, 25.64], [3.97, 5.85, 27.65], [1.98, 7.22, 28.3], [3.97, 9.48, 28.04], [1.98, 2.22, 28.11], [3.97, 3.63, 28.6], [1.98, 6.92, 50.77], [3.96, 7.69, 50.02], [1.98, 3.41, 50.41], [3.96, 4.51, 49.95], [1.98, 1.46, 49.13], [1.98, 7.21, 48.42], [3.97, 2.55, 48.65], [3.97, 8.63, 47.91], [1.98, 5.16, 47.34], [3.97, 6.48, 46.81], [1.98, 1.78, 46.84], [3.97, 2.9, 46.26], [1.98, 9.24, 45.58], [1.98, 5.64, 45.02], [3.97, 0.9, 45.03], [3.96, 6.88, 44.46], [1.98, 3.56, 43.81], [3.97, 4.8, 43.25], [1.98, 0.05, 43.24], [3.97, 1.19, 42.69], [1.98, 7.53, 42.0], [1.98, 3.94, 41.44], [3.97, 8.68, 41.45], [3.96, 5.17, 40.88], [1.98, 1.85, 40.23], [3.97, 3.09, 39.67], [1.98, 7.83, 39.66], [3.97, 8.96, 39.12], [1.98, 5.83, 38.43], [1.98, 2.23, 37.87], [3.97, 6.97, 37.88], [3.96, 3.46, 37.31], [1.98, 0.14, 36.66], [3.97, 1.38, 36.1], [1.98, 6.12, 36.09], [3.97, 7.26, 35.54], [1.98, 4.16, 34.79], [1.98, 0.54, 34.33], [3.97, 5.28, 34.19], [3.97, 1.89, 33.78], [1.98, 7.89, 33.19], [3.97, 9.15, 32.91], [1.98, 4.48, 32.34], [3.97, 5.62, 31.88], [1.98, 2.36, 31.24], [1.98, 8.48, 30.32], [3.97, 3.57, 30.55], [3.97, 0.12, 30.69]], "largest_force_eV_per_A": 0.022}, "run_times": ["structure search with the learned potential PET-MAD and D3 (88 atoms): 219 s on 16 vCPUs (AMD EPYC).", "r²SCAN+rVV10 potentials and edges of a bulk crystal in our DFT code, 2 runs (5 to 8 atoms): 4 to 6 s each on 16 vCPUs (AMD EPYC).", "HSE06 band edges of a bulk crystal in our DFT code, 2 runs (5 to 8 atoms): 9 to 18 s each on 16 vCPUs (AMD EPYC).", "r²SCAN+rVV10 relaxation of a slab in our DFT code, 5 runs (40 to 88 atoms): 54 to 364 s each on 16 vCPUs (Intel Xeon).", "r²SCAN+rVV10 single point of a slab in our DFT code, 5 runs (40 to 88 atoms): 26 to 86 s each on 16 vCPUs (AMD EPYC, Intel Xeon)."]}